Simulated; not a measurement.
{"formula": "Ra3V2Se8", "space_group": "R-3m", "property": "orbital make-up of the electronic states", "method": {"name": "r²SCAN+rVV10, with Löwdin's projections of the states", "program": "our DFT code", "known_error": "In our tests on 61 crystals, our DFT code and VASP agreed within 0.05 eV on a centre and 1 point on a share nine times in ten, but another choice of orbitals often changes a share by 10 to 60% of itself, and typically moves a centre by 0.1 eV, or by 0.3 for an early metal's d and 0.7 for a metal's p."}, "notes": ["Our DFT code projects the states on free atoms' orbitals, made orthogonal by Löwdin's method, and our own script averages over energy, so counts and shares are approximate.", "A shell's centre is the mean energy of the middle 80% of its filled states, over all its element's atoms, and its marks are the means around their 10% and 90% points. Its count includes its share of the bonds, so a formally empty shell has one too.", "Energies are from the valence-band top, and states are counted down to −17 eV. A shell may have gaps between its marks, so its centre is a mean and needn't be a level. Weight in a distant band can pull a mark far out, and the centre too.", "The shares of the highest filled and the lowest empty state are means over any states that are degenerate with them. Those within 0.3 eV can differ, since a flatter band nearby can outweigh that state.", "The rest of the states lies in shells that aren't named, such as most elements' outer s, or in no orbital, as between the atoms. Most metals' empty p shells aren't projected on, so their neighbours' counts and shares take in part of that weight.", "The empty d shell of Ra is projected on for the shares, and not for the counts.", "The d shell of Ra is wide enough to take in part of the neighbours' states, so its weight in the filled states can be too high.", "These states are calculated without spin–orbit coupling, which would split Se 4p.", "The remaining notes are on the crystal's structure and ground state.", "Nearly all the compounds of Ra from which the hull is built are copies of like elements' compounds, so a missing competing phase is likelier than usual."], "caution": "The crystal's structure or ground state is in some doubt; see the notes after the results.", "values": {"filled_shells": {"V 3d": {"electrons_per_atom": 3.8, "centre_eV": -2.34, "lower_mark_eV": -4.9, "upper_mark_eV": -1.4}, "Se 4p": {"electrons_per_atom": 4.8, "centre_eV": -2.04, "lower_mark_eV": -3.5, "upper_mark_eV": -0.6}}, "shares_within_0.3_eV_of_the_valence_band_top_percent": {"Se 4p": 94, "Ra 6d": 3, "V 3d": 2, "the rest": 1}, "shares_within_0.3_eV_of_the_conduction_band_bottom_percent": {"V 3d": 71, "Se 4p": 18, "Ra 6d": 4, "the rest": 6}, "shares_of_the_highest_filled_state_percent": {"Se 4p": 99, "the rest": 1}, "shares_of_the_lowest_empty_state_percent": {"V 3d": 74, "Se 4p": 13, "Ra 6d": 6, "the rest": 7}}, "structure": {"cell": {"a": 7.028, "c": 27.886}, "sites": [["Ra", "3a", 0, 0, 0], ["Ra", "6c", 0, 0, 0.2105], ["V", "6c", 0, 0, 0.4082], ["Se", "6c", 0, 0, 0.3274], ["Se", "18h", 0.1608, 0.8392, 0.1049]], "relaxed_in": "r²SCAN+rVV10", "starting_structure": "a guess, made by putting other elements into another crystal's structure, with its cell estimated from like compounds, by learned potentials and a fit to DFT's volumes"}, "ground_state": {"method": "r²SCAN+rVV10", "program": "our DFT code", "energy_above_hull_meV_per_atom": 4, "magnetic_order": "none"}, "notes_on_the_results": {"notes": ["The remaining notes are on the crystal's structure and ground state.", "At its size, the gap in r²SCAN+rVV10 is typically 20 to 40% too narrow, by our tests, and can be under half the real one."]}, "run_times": {"this_property": ["Our DFT code, r²SCAN+rVV10 single point with density of states, 2 runs (13 atoms, 5×5×5 k-mesh, 10×10×10 k-mesh for the density of states): 72 to 85 s each on 16 vCPUs (Intel Xeon).", "Of these, the runs added for the analysis of the shells (methods run: r²SCAN+rVV10) used 19 vCPU-minutes.", "Of these, the runs added for the analysis of the band edges (methods run: r²SCAN+rVV10) used 23 vCPU-minutes.", "A calculation may also rest on runs that weren't added for it."]}}